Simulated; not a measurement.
{"title": "Diffusion of Nb through CsCl-type RuSi, as an interstitial", "series": ["Guests in CsCl-type RuSi, between the sites", "Nb in silicides, between the sites"], "method": "Plane-wave PAW DFT in our DFT code, in a neutral periodic cell of the ideal crystal, of fixed size, at 0 K, with no zero-point energy or spin–orbit coupling. The learned potential PET-OMat-S 1.0 proposed starting structures, and gives none of the values. r²SCAN relaxed them with quicker settings: a 2×2×2 k-mesh, a smearing of 0.2 eV, coarser grids, larger cores for a host's late metals, and plane waves that fade out around 390 eV. r²SCAN's energies are single points at those structures, on a 6×6×6 mesh (interpolated from a coarser one) with that cutoff at 450 eV and a search for lower electronic and magnetic states, and are extrapolated from a smearing of 0.1 eV to none. PBEsol, RPBE and optB86b-vdW gave single points on the coarse mesh, with spin only where r²SCAN has moments and with those structures stretched to each one's own lattice, and take r²SCAN's correction for the mesh.", "search": "The potential found 20 forms and tried 128 paths between them. r²SCAN then made 51 relaxations, screened the saddles that could matter by single points, and made 42 climbing-image elastic bands, from bent starts. No saddle's vibrations were calculated. The search lets the guest push out a host atom that stays near, but adds no other defect to the ideal crystal. This is diffusion through the perfect lattice, while in a real film grain boundaries are often much faster.", "definitions": "The migration barrier is the highest saddle of the lowest path found on which the guest can travel without end, over the defect's lowest form. The highest saddle over the guest's own element is the solution energy plus the barrier. The guest comes from body-centred cubic Nb. A relaxation volume is by how much the defect would swell a free crystal, and directions are on the conventional cell's three axes.", "known_errors": "Interstitials' barriers in compounds haven't been checked against measurements. In tests, a final mesh 1.6 times as dense moved 9 barriers by 0.01 eV on average (0.4% of their size, and 0.03 eV at most), and 21 vacancies' formation energies by 0.03 eV on average (1.4% of their size, and 0.13 eV at most). Cells of twice the size moved 14 barriers by 0.09 eV on average (3.0% of their size, and 0.39 eV at most), and 12 vacancies' formation energies by 0.07 eV on average (2.3% of their size, and 0.29 eV at most). VASP in our DFT code's place moved 7 barriers by 0.01 eV on average (0.3% of their size, and 0.02 eV at most), and 4 vacancies' formation energies by 0.01 eV on average (0.3% of their size, and 0.02 eV at most). The search can miss a lower path or form. Of 53 routes that a test searched again, twice as hard and with other potentials, 4 ended with a saddle or a resting form over 0.1 eV lower, and 2 with one that much higher, by up to 23% of the barrier. ", "doubts": ["Some of these results are doubtful; see the notes after them."], "host": {"name": "CsCl-type RuSi", "structure": "CsCl type", "space_group": "Pm-3m (221)", "r²SCAN lattice constants, Å": [2.914, 2.914, 2.914], "r²SCAN bulk modulus, GPa": 279, "supercell": "108 sites, at least 12.36 Å from their images", "formation energy, eV per atom": {"r²SCAN": -0.65, "PBEsol": -0.71, "RPBE": -0.6, "optB86b-vdW": -0.59}, "r²SCAN mean Bader charges, e": {"Ru": -0.78, "Si": 0.78}, "r²SCAN chemical potentials, in eV from the pure elements'": {"Si-rich": {"Ru": -1.3, "Si": 0.0}}}, "values": {"migration barrier, eV": {"r²SCAN": 2.44, "PBEsol": 2.3, "RPBE": 2.19, "optB86b-vdW": 2.27}, "solution energy, eV": {"r²SCAN": 7.08, "PBEsol": 7.1, "RPBE": 6.39, "optB86b-vdW": 6.48}, "highest saddle over the guest's own element, eV": {"r²SCAN": 9.52, "PBEsol": 9.4, "RPBE": 8.58, "optB86b-vdW": 8.75}, "directions": "That barrier is for travel within the (1 0 0) plane or any equivalent.", "migration barrier in all three dimensions, eV": {"r²SCAN": 2.48, "PBEsol": 2.33, "RPBE": 2.21, "optB86b-vdW": 2.29}, "with the guest never resting on a host atom's site": {"lowest such form over the lowest of all, eV": {"r²SCAN": 1.76, "PBEsol": 1.65, "RPBE": 1.56, "optB86b-vdW": 1.65}, "migration barrier from that form, eV": {"r²SCAN": 1.45, "PBEsol": 1.27, "RPBE": 1.17, "optB86b-vdW": 1.19}}, "agreement": "r²SCAN, PBEsol, RPBE and optB86b-vdW put the migration barrier from 2.19 to 2.44 eV, a spread of 10% of r²SCAN's value."}, "rates": {"about": "Each is log₁₀ of a rate in s⁻¹, as ν exp(−E/kT) with that functional's energy. ν is 3.4 THz, the frequency in a sine-shaped well of the limiting hop's r²SCAN height, length and mass. That leaves out the entropy and the number of equivalent hops, which can add two or more decades, and an error of 0.1 eV is 0.75 decades at 400 °C.", "one interstitial's passages over the highest saddle": {"100 °C": {"r²SCAN": -20.4, "PBEsol": -18.5, "RPBE": -17.1, "optB86b-vdW": -18.2}, "400 °C": {"r²SCAN": -5.7, "PBEsol": -4.7, "RPBE": -3.9, "optB86b-vdW": -4.5}, "800 °C": {"r²SCAN": 1.1, "PBEsol": 1.7, "RPBE": 2.2, "optB86b-vdW": 1.9}}}, "the lowest form, in r²SCAN": {"form": "The guest is on a site of Si, 0.29 Å from its centre. Empty or shared site: Si (2.6 Å from the guest). An atom of Si (2.6 Å from the guest) lies off the sites, 2.17 Å from an atom of Si. An atom of Si (2.6 Å from the guest) lies off the sites, 2.17 Å from an atom of Si.", "guest's nearest atoms' distances, Å": {"Si": [2.57, 2.57, 2.81, 2.82, 3.06, 3.06, 3.11], "Ru": [2.65, 2.65, 2.65, 2.65, 2.74, 2.74, 2.74, 2.74]}, "guest's moment, μB": 0.0, "relaxation volume, Å³": 32.6, "atoms around the guest (x y z from it, Å)": "Si 0.00 -1.08 2.33; Si 0.00 1.09 2.33; Ru 1.88 -1.51 1.10; Ru -1.88 -1.51 1.10; Ru 1.88 1.51 1.10; Ru -1.88 1.51 1.10; Ru 1.50 -1.47 -1.76; Ru -1.50 -1.47 -1.76; Ru 1.50 1.47 -1.76; Ru -1.50 1.47 -1.76; Si 0.00 -2.81 -0.16; Si 0.00 2.81 -0.16; Si 3.04 0.00 -0.35; Si -3.04 0.00 -0.35; Si 0.00 0.00 -3.11"}, "the highest saddle, in r²SCAN": {"on a hop in which": "an atom of Si moves 2.15 Å, the guest moves 1.9 Å, an atom of Si moves 1.56 Å and an atom of Ru moves 1.53 Å", "guest's nearest atoms' distances, Å": {"Ru": [2.22, 2.51, 2.62, 2.71], "Si": [2.3, 2.46, 2.55, 2.69]}, "guest's Bader charge, e": 0.79, "guest's Bader volume, Å³": 12.1, "guest's moment, μB": 0.0, "relaxation volume, Å³": 34.4, "atoms around the guest (x y z from it, Å)": "Ru -1.31 0.83 1.59; Si 1.42 -1.62 -0.80; Si 0.80 2.22 -0.69; Ru -0.79 0.65 -2.30; Si -2.31 -0.87 -0.63; Ru 2.40 0.57 0.90; Si 0.72 -0.84 2.46; Ru -0.69 -2.47 0.89; Si -2.09 1.93 -0.58; Si 0.76 1.94 2.25; Ru 2.22 0.52 -2.09; Ru -0.62 -2.33 -2.08; Si -2.21 -1.11 2.36; Ru 2.22 -2.35 1.16"}, "path": {"about": "Energies here are r²SCAN's with the quicker settings, over form A, which is the lowest with the final ones. These hops can be repeated without end, and each round advances the guest by 2.91 Å along [0 1 0] on average.", "forms": {"A": {"energy, eV": 0.0, "form": "The guest is on a site of Si, 0.29 Å from its centre. Empty or shared site: Si (2.6 Å from the guest). An atom of Si (2.6 Å from the guest) lies off the sites, 2.17 Å from an atom of Si. An atom of Si (2.6 Å from the guest) lies off the sites, 2.17 Å from an atom of Si."}, "B": {"energy, eV": 0.63, "form": "The guest is on a site of Si, 0.13 Å from its centre. An atom of Si (4.6 Å from the guest) lies off the sites, 2.11 Å from an atom of Si."}, "C": {"energy, eV": 1.8, "form": "The guest is on a site of Ru, 0.69 Å from its centre. Empty or shared site: Si (3.1 Å from the guest). An atom of Ru (2.3 Å from the guest) lies off the sites, 2.13 Å from an atom of Si. An atom of Si (3.9 Å from the guest) lies off the sites, 2.13 Å from an atom of Ru."}, "D": {"energy, eV": 1.65, "form": "The guest is on a site of Ru, 0.21 Å from its centre. Empty or shared site: Ru (3.1 Å from the guest). An atom of Ru (2.4 Å from the guest) lies off the sites, 2.17 Å from an atom of Si. An atom of Ru (4.0 Å from the guest) lies off the sites, 2.17 Å from an atom of Si."}}, "hops": [{"from": "A", "to": "B", "in which": "an atom of Si moves 1.86 Å", "top, eV": 0.79}, {"from": "B", "to": "C", "in which": "an atom of Si moves 2.15 Å, the guest moves 1.9 Å, an atom of Si moves 1.56 Å and an atom of Ru moves 1.53 Å", "top, eV": 2.46}, {"from": "C", "to": "D", "in which": "an atom of Ru moves 1.02 Å", "top, eV": 2.13}, {"from": "D", "to": "C", "in which": "an atom of Ru moves 1.02 Å", "top, eV": 2.13}, {"from": "C", "to": "B", "in which": "an atom of Si moves 2.15 Å, the guest moves 1.9 Å, an atom of Si moves 1.56 Å and an atom of Ru moves 1.53 Å", "top, eV": 2.46}, {"from": "B", "to": "A", "in which": "an atom of Si moves 1.86 Å", "top, eV": 0.79}]}, "notes_on_the_results": {"doubts": ["The search stopped with hops still untried that might give a lower path."]}, "run_times": ["r²SCAN relaxation of the perfect supercell, in our DFT code (108 atoms): 90 s on 16 vCPUs (Intel Xeon).", "r²SCAN single points at the full cutoff, on the fine mesh with a search for lower electronic states, and on the coarse mesh, in our DFT code, 6 runs (108 to 109 atoms): 40 to 56 s each on one H100.", "single points in PBEsol, RPBE, optB86b-vdW, in our DFT code, 2 runs (108 to 109 atoms): 11 to 29 s each on one H100.", "relaxations of a reference crystal or molecule in each functional, in our DFT code, 8 runs (1 to 8 atoms): 4 to 13 s each on 8 vCPUs (AMD EPYC).", "a search for forms and paths with the learned potential PET-OMat-S 1.0, which only proposes structures, 2 runs (109 atoms): 2,982 to 3,928 s each on 8 vCPUs (AMD EPYC).", "a stretch of the search for the lowest path, which is many r²SCAN relaxations and elastic bands, in our DFT code (109 atoms): 1,254 s on one H100."]}